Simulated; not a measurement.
{"series": "On bare wurtzite ZnO(10-10), a reagent converts the oxide: one Zn atom leaves with F ligands, and the rest of the reagent stays", "what_changes": "the reagent", "about": "These values are gathered from the members' own records, and the series may have further members that aren't given here. A pair of members is compared in the methods that have both. The methods disagree on it if two put it in opposite orders, each by more than any stated margin, and it's otherwise too close to tell if one is within that margin. Signs are counted likewise. A percentage is null where the mean size is within the margin. Agreement between methods doesn't show that they're right.", "quantities": [{"quantity": "the energy of the conversion, in eV", "methods_and_checks": ["A model of a step in thermal atomic layer etching. Materials and reagents are varied systematically, so this pair needn't be a known or workable etch. Each value is the energy of its equation's right side less the left, so a large positive one is a very unfavourable step. What isn't in square brackets is a gas. Each gas is the one written molecule, though some would condense or form dimers, as those of Al and Ga do strongly. A conversion counts from the free reagent and the bare surface, so it includes the binding of all that stays. The merely adsorbed reagent may lie far lower, so a negative value doesn't show that the oxide is etched. Plane-wave PAW DFT, with no zero-point terms. Learned potentials proposed the structures, r²SCAN+rVV10 converged them, and any other method is a single point on those. RPBE has no dispersion term, so can put a state that dispersion binds, as it does a large adsorbed molecule, far too high. This sort of step hasn't been checked against measurements on surfaces. With two or more ligands on the atom, one search alone can miss a far lower form. "], "members": [{"member": "BF₃", "note": "[surface] + BF₃ → [converted surface, 1 F] + ZnF₂.", "r²SCAN+rVV10": 0.82, "HSE06-D3(BJ)": 0.82, "rev-vdW-DF2": 0.47, "RPBE": 0.3, "ωB97M-V": 0.58}, {"member": "MoF₆", "note": "[surface] + MoF₆ → [converted surface, 4 F] + ZnF₂. In the converted surface, 1 of the surface's own O has changed site. That state's energy includes this, on which the methods can differ much.", "r²SCAN+rVV10": -1.48, "HSE06-D3(BJ)": -1.63, "rev-vdW-DF2": -1.27, "RPBE": -1.03, "ωB97M-V": -1.9}, {"member": "NbF₅", "note": "[surface] + NbF₅ → [converted surface, 3 F] + ZnF₂. In the converted surface, 1 of the surface's own O has changed site. That state's energy includes this, on which the methods can differ much.", "r²SCAN+rVV10": -0.28, "HSE06-D3(BJ)": -0.46, "rev-vdW-DF2": -0.25, "RPBE": -0.15, "ωB97M-V": -0.58}, {"member": "SiF₄", "note": "[surface] + SiF₄ → [converted surface, 2 F] + ZnF₂.", "r²SCAN+rVV10": 0.75, "HSE06-D3(BJ)": 0.56, "rev-vdW-DF2": 0.54, "RPBE": 0.4, "ωB97M-V": 0.43}, {"member": "TaF₅", "note": "[surface] + TaF₅ → [converted surface, 3 F] + ZnF₂.", "r²SCAN+rVV10": -0.35, "HSE06-D3(BJ)": -0.57, "rev-vdW-DF2": -0.27, "RPBE": -0.07, "ωB97M-V": -0.69}, {"member": "TiF₄", "note": "[surface] + TiF₄ → [converted surface, 2 F] + ZnF₂.", "r²SCAN+rVV10": 0.06, "HSE06-D3(BJ)": -0.07, "rev-vdW-DF2": 0.08, "RPBE": 0.26, "ωB97M-V": -0.13}, {"member": "WF₆", "note": "[surface] + WF₆ → [converted surface, 4 F] + ZnF₂. In the converted surface, 2 of the surface's own O have changed site. That state's energy includes this, on which the methods can differ much.", "r²SCAN+rVV10": -0.59, "HSE06-D3(BJ)": -0.78, "rev-vdW-DF2": -0.45, "RPBE": -0.3, "ωB97M-V": -1.04}], "agreement": {"margin": 0.03, "all methods but RPBE": {"on_each_member's_sign": {"agree": 6, "disagree": 1}, "on_each_pair's_order": {"agree": 19, "disagree": 1, "too_close_to_tell": 1}}, "all methods": {"on_each_member's_sign": {"agree": 6, "disagree": 1}, "on_each_pair's_order": {"agree": 19, "disagree": 2}}, "HSE06-D3(BJ) against r²SCAN+rVV10": {"on_each_member's_sign": {"agree": 6, "disagree": 1}, "on_each_pair's_order": {"agree": 21, "disagree": 0}, "mean_difference": -0.151, "mean_absolute_difference_as_percent_of_the_mean_size": 24.5, "mean_absolute_difference_in_changes_between_members_as_percent_of_their_mean_size": 8.2}, "rev-vdW-DF2 against r²SCAN+rVV10": {"on_each_member's_sign": {"agree": 7, "disagree": 0}, "on_each_pair's_order": {"agree": 19, "disagree": 1, "too_close_to_tell": 1}, "mean_difference": -0.0114, "mean_absolute_difference_as_percent_of_the_mean_size": 24.0, "mean_absolute_difference_in_changes_between_members_as_percent_of_their_mean_size": 24.4}, "ωB97M-V against r²SCAN+rVV10": {"on_each_member's_sign": {"agree": 6, "disagree": 1}, "on_each_pair's_order": {"agree": 21, "disagree": 0}, "mean_difference": -0.323, "mean_absolute_difference_as_percent_of_the_mean_size": 52.2, "mean_absolute_difference_in_changes_between_members_as_percent_of_their_mean_size": 11.8}, "RPBE against r²SCAN+rVV10": {"on_each_member's_sign": {"agree": 7, "disagree": 0}, "on_each_pair's_order": {"agree": 19, "disagree": 2}, "mean_difference": 0.0686, "mean_absolute_difference_as_percent_of_the_mean_size": 51.3, "mean_absolute_difference_in_changes_between_members_as_percent_of_their_mean_size": 43.4}}}]}